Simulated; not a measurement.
{"series": "Adsorption of OHx on bare α-Al₂O₃(0001)", "what_changes": "the number of H", "about": "These values are gathered from the members' own records, and the series may have further members that aren't given here. A pair of members is compared in the methods that have both. The methods disagree on it if two put it in opposite orders, each by more than any stated margin, and it's otherwise too close to tell if one is within that margin. Signs are counted likewise. A percentage is null where the mean size is within the margin. Agreement between methods doesn't show that they're right.", "quantities": [{"quantity": "adsorption energy, in eV", "methods_and_checks": ["Plane-wave PAW DFT, with one adsorbate in a periodic slab's cell. A learned potential proposed the poses, r²SCAN+rVV10 relaxed the best, and the other functionals took its lowest structure, which they relaxed again on metals and left as it was elsewhere, so another form may be lower in them. Each value is for the lowest structure found in which the adsorbate stays whole, counted from the clean slab and the free adsorbate, and is negative for binding. A member that reacted in every start, or in effect in its lowest structure, is missing. Reactions weren't searched for and no barrier was calculated, so a member with no remark on a lower product may be only metastable too. Members can also differ in their cell, as each one's coverage shows, and unlike surfaces in their slab's thickness and in how fully they're ended."], "members": [{"member": "O", "note": "0.7 per nm²; O bonded to the surface's Al at 1.77 Å; its class is unchecked against measurements", "r²SCAN+rVV10": -2.04, "rev-vdW-DF2": -2.38, "RPBE-D3": -2.05, "HSE06-D3": -1.78, "ωB97M-V": -1.9}, {"member": "OH", "note": "0.7 per nm²; O bonded to the surface's Al at 1.73 Å; its class is unchecked against measurements", "r²SCAN+rVV10": -2.11, "rev-vdW-DF2": -2.39, "RPBE-D3": -2.2, "HSE06-D3": -1.66, "ωB97M-V": -1.48}, {"member": "H2O", "note": "0.7 per nm²; O bonded to the surface's Al at 1.93 Å", "r²SCAN+rVV10": -1.43, "rev-vdW-DF2": -1.27, "RPBE-D3": -1.16, "HSE06-D3": -1.38, "ωB97M-V": -1.37}], "agreement": {"margin": 0.05, "all methods": {"on_each_member's_sign": {"agree": 3, "disagree": 0}, "on_each_pair's_order": {"agree": 2, "disagree": 1}}, "rev-vdW-DF2 against r²SCAN+rVV10": {"on_each_member's_sign": {"agree": 3, "disagree": 0}, "on_each_pair's_order": {"agree": 2, "disagree": 0, "too_close_to_tell": 1}, "mean_difference": -0.153, "mean_absolute_difference_as_percent_of_the_mean_size": 14.0, "mean_absolute_difference_in_changes_between_members_as_percent_of_their_mean_size": 73.5}, "RPBE-D3 against r²SCAN+rVV10": {"on_each_member's_sign": {"agree": 3, "disagree": 0}, "on_each_pair's_order": {"agree": 3, "disagree": 0}, "mean_difference": 0.0567, "mean_absolute_difference_as_percent_of_the_mean_size": 6.6, "mean_absolute_difference_in_changes_between_members_as_percent_of_their_mean_size": 52.9}, "HSE06-D3 against r²SCAN+rVV10": {"on_each_member's_sign": {"agree": 3, "disagree": 0}, "on_each_pair's_order": {"agree": 2, "disagree": 1}, "mean_difference": 0.253, "mean_absolute_difference_as_percent_of_the_mean_size": 13.6, "mean_absolute_difference_in_changes_between_members_as_percent_of_their_mean_size": 58.8}, "ωB97M-V against r²SCAN+rVV10": {"on_each_member's_sign": {"agree": 3, "disagree": 0}, "on_each_pair's_order": {"agree": 2, "disagree": 1}, "mean_difference": 0.277, "mean_absolute_difference_as_percent_of_the_mean_size": 14.9, "mean_absolute_difference_in_changes_between_members_as_percent_of_their_mean_size": 83.8}}}]}